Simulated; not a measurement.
{"subject": "Diffusion of Cl along the Σ9 (114)[1-10] symmetric tilt boundary of Cu (fcc)", "series": ["Solutes and the host's own atoms diffusing along the Σ9 (114)[1-10] symmetric tilt boundary of Cu (fcc), in which the moving element changes", "Diffusion of Cl along grain boundaries of Cu (fcc), in which the boundary changes", "Diffusion of Cl along the Σ9 (114)[1-10] symmetric tilt boundary of metals, in which the host changes"], "method": "Plane-wave PAW r²SCAN, at a cutoff of 450 eV, with no spin–orbit coupling, zero-point energy, tunnelling or entropy. The periodic cell has 216 sites and one defect, 10.1 Å from its images. Its size is fixed, as are the atoms at its second boundary, 11.5 Å away. The perfect crystal's cell has 108 sites, and meshes that are about as dense. A learned potential proposed the defect's forms and the hops between them, some of several atoms at once, within about 4.5 Å of the boundary. An optimiser of ours then relaxed on r²SCAN's forces the forms that might be lowest, and the forms and saddles of the lowest routes, aiming at 0.03 eV/Å, on 4 k-points and with a Gaussian smearing of 0.25 eV. Those runs had no spin. It passed by those of the host's hops that the potential, corrected by the case's DFT results, put about 0.3 eV or more under their route's top. For some lesser hop it found only a path that stays under the route's top, and no saddle. Hops in which atoms pass from site to site in a ring round the cell were left out. Each relaxed hop was traced from end to end, in steps that move no atom by more than about 1 Å, so a short one may have no points but its ends and its top. No frequencies were calculated. Each energy is a single point on 24 k-points, with a search for lower electronic states, extrapolated from a smearing of 0.15 eV. There the program solves a few k-points and interpolates to the rest, and the search's trials take a coarser mesh. The other methods are such single points on r²SCAN's deciding structures, on 24 k-points, scaled to their own volume of Cu: PBEsol (390 eV, lengths × 0.9964) and RPBE (390 eV, lengths × 1.0269). Lengths, charges and moments are r²SCAN's. A route is a chain of hops that carries Cl on without end, at least partly along the named direction, and its migration barrier is its highest point over that defect's lowest form. A guest and its vacancy or extra atom travel together, within about half the cell's width, so routes on which they part are left out. Each activation energy counts from the lowest state in its own cell, so where the boundary binds the mover it can have a higher one than the crystal and still carry more. An activation energy adds the cost of forming that defect from the lowest state of Cl in the same cell, with the host's atoms taken from or given to the perfect crystal.", "known_errors": "In random cases without a gap, a second search, twice as hard and on another potential, changed the easiest direction's value by 0.03 eV on average (2% of the mean value), and by over 0.1 eV in 4 of 32, and the other direction's by 0.02 eV on average (1% of the mean value), and by over 0.1 eV in 3 of 32. In tests, mostly of metals' grain boundaries, a new search in a cell of about twice the area changed the easiest direction's value by 0.15 eV on average (8% of the mean value), and by over 0.1 eV in 7 of 12, and the other direction's by 0.13 eV on average (6% of the mean value), and by over 0.1 eV in 3 of 11. One ordered boundary or interface at 0 K isn't a real one, which is more disordered and has many routes.", "lab_check": "This sort missed its lab check, of activation energies in metals. Differences between guests in one metal were off by 0.41 eV, or 148% of their measured size. Differences between metals' self-diffusion were off by 0.50 eV, or 54% of their measured size. Most guests' measurements are of the triple product, which includes segregation, and were compared with the route's top over the guest in the perfect crystal. The median of three of our higher-energy boundaries stood for a polycrystal. Each was taken in its easiest direction, though a real polycrystal needs the harder ones too.", "clean_boundary": {"method": "r²SCAN", "crystal": "fcc", "sigma": 9, "disorientation_deg": 38.94, "energy_J_m2": 0.664, "excess_volume_A": 0.12, "work_of_separation_J_m2": 3.12, "roomiest_hole_radius_A": 1.9, "roomiest_hole_radius_in_the_bulk_A": 1.79, "repeat_in_coincidence_cells": 1, "found_by": "A search of 12,279 trials on interatomic potentials, ranked by the learned PET-MAD, varied the grains' slide, the boundary's number of atoms and its repeat, at the crystal's composition. r²SCAN relaxed the lowest candidates, and this is the lowest of those that ended soundly, or the simplest that ties with it."}, "doubts": ["Some of these results are doubtful; see the notes after them."], "in_the_perfect_crystal": [{"defect": "Cl on a site", "searched": {"PET-MAD": {"starts": 5, "forms": 1}, "r²SCAN": {"forms": 1}}, "forms": [{"form": "A", "Cl": {"neighbours_A": {"Cu": [2.6, 2.6, 2.6, 2.61, 2.61, 2.61, 2.61, 2.62, 2.62, 2.62, 2.62, 2.62]}, "next_atom_beyond_those_A": 3.58, "Voronoi_volume_A3": 12.6, "from_the_nearest_Cu_site_A": 0.01, "Bader_charge_e": -0.61}, "over_the_lowest_form_eV": {"r²SCAN": 0.0}}], "lowest_form_over_the_lowest_state_of_Cl_here_eV": {"r²SCAN": 0.0, "PBEsol": 0.0, "RPBE": 0.0}}, {"defect": "Cl in place of Cu, with one Cu vacancy", "searched": {"PET-MAD": {"starts": 20, "forms": 5, "paths": 17}, "r²SCAN": {"forms": 2, "paths": 1, "further_tops_looked_at": 3}}, "forms": [{"form": "A", "Cl": {"neighbours_A": {"Cu": [2.33, 2.33, 2.33, 2.33]}, "next_atom_beyond_those_A": 2.82, "Voronoi_volume_A3": 15.1, "from_the_nearest_Cu_site_A": 1.17, "Bader_charge_e": -0.59}, "emptiest_Cu_site_before_it_was_emptied": {"neighbours_A": {"Cu": [2.53, 2.53, 2.53, 2.53, 2.53, 2.53, 2.53, 2.53, 2.53, 2.53, 2.53, 2.53]}, "next_atom_beyond_those_A": 3.58, "Voronoi_volume_A3": 11.4}, "nearest_atom_to_that_site_now_A": 1.36, "Cl_to_that_A": 1.36, "over_the_lowest_form_eV": {"r²SCAN": 0.0}}, {"form": "B", "Cl": {"neighbours_A": {"Cu": [2.58, 2.58, 2.59, 2.59, 2.6, 2.6, 2.61, 2.62, 2.63, 2.63, 2.67, 2.68]}, "next_atom_beyond_those_A": 3.56, "Voronoi_volume_A3": 12.6, "from_the_nearest_Cu_site_A": 0.04, "Bader_charge_e": -0.61}, "emptiest_Cu_site_before_it_was_emptied": {"neighbours_A": {"Cu": [2.53, 2.53, 2.53, 2.53, 2.53, 2.53, 2.53, 2.53, 2.53, 2.53, 2.53, 2.53]}, "next_atom_beyond_those_A": 3.58, "Voronoi_volume_A3": 11.4}, "nearest_atom_to_that_site_now_A": 2.43, "Cl_to_that_A": 4.42, "over_the_lowest_form_eV": {"r²SCAN": 0.86}}], "lowest_form_over_the_lowest_state_of_Cl_here_eV": {"r²SCAN": 0.28, "PBEsol": 0.47, "RPBE": 0.24}, "main_hops": [{"hop": 1, "between_forms": ["A", "B"], "atoms_that_move_A": [["Cu", 2.44], ["Cl", 1.21]], "Cl_at_the_top": {"neighbours_A": {"Cu": [2.37, 2.4, 2.42, 2.52, 2.59, 2.71, 2.75, 2.82, 2.86, 2.86, 2.94]}, "next_atom_beyond_those_A": 3.04, "Voronoi_volume_A3": 13.3, "Bader_charge_e": -0.6}, "top_over_its_two_ends_eV": {"r²SCAN": [1.16, 0.3]}, "top_over_the_lowest_form_eV": {"r²SCAN": 1.16}}], "lowest_route_in_any_direction": {"hops_in_a_repeat": 7, "repeat_A": 2.53, "highest_hop": 1, "migration_barrier_eV": {"r²SCAN": 1.16, "PBEsol": 1.12, "RPBE": 1.01}}}, {"defect": "Cl as an interstitial, or on a site beside an interstitial Cu atom", "not_calculated": "The learned potential put this defect's forms, and any routes that it found, over 1 eV above another's."}], "at_the_boundary": [{"defect": "Cl on a site", "searched": {"PET-MAD": {"starts": 27, "forms": 11}, "r²SCAN": {"forms": 3}}, "forms": [{"form": "A", "Cl": {"height_A": 2.24, "neighbours_A": {"Cu": [2.61, 2.61, 2.62, 2.62, 2.63, 2.64, 2.65, 2.7, 2.91, 2.92, 2.96, 2.97, 2.99]}, "next_atom_beyond_those_A": 3.6, "Voronoi_volume_A3": 14.2, "from_the_nearest_Cu_site_A": 0.22, "Bader_charge_e": -0.59}, "over_the_lowest_form_eV": {"r²SCAN": 0.0}}, {"form": "B", "Cl": {"height_A": 0.5, "neighbours_A": {"Cu": [2.44, 2.44, 2.49, 2.49, 2.54, 2.6, 2.62, 2.63, 2.73, 2.74, 2.83]}, "next_atom_beyond_those_A": 3.48, "Voronoi_volume_A3": 12.8, "from_the_nearest_Cu_site_A": 0.11, "Bader_charge_e": -0.61}, "over_the_lowest_form_eV": {"r²SCAN": 0.04}}], "lowest_form_over_the_lowest_state_of_Cl_here_eV": {"r²SCAN": 0.0, "PBEsol": 0.0, "RPBE": 0.0}}, {"defect": "Cl in place of Cu, with one Cu vacancy", "searched": {"PET-MAD": {"starts": 275, "forms": 231, "paths": 518}, "r²SCAN": {"forms": 13, "paths": 12, "further_tops_looked_at": 20}}, "forms": [{"form": "A", "Cl": {"height_A": 0.05, "neighbours_A": {"Cu": [2.32, 2.34, 2.39, 2.44, 2.54]}, "next_atom_beyond_those_A": 2.94, "Voronoi_volume_A3": 15.2, "from_the_nearest_Cu_site_A": 1.2, "Bader_charge_e": -0.61}, "emptiest_Cu_site_before_it_was_emptied": {"height_A": 0.04, "neighbours_A": {"Cu": [2.43, 2.43, 2.47, 2.47, 2.53, 2.53, 2.53, 2.53, 2.62, 2.62, 2.65, 2.65]}, "next_atom_beyond_those_A": 3.39, "Voronoi_volume_A3": 11.5}, "nearest_atom_to_that_site_now_A": 1.33, "Cl_to_that_A": 1.33, "over_the_lowest_form_eV": {"r²SCAN": 0.0}}, {"form": "B", "Cl": {"height_A": 0.29, "neighbours_A": {"Cu": [2.29, 2.3, 2.38, 2.52, 2.7]}, "next_atom_beyond_those_A": 2.95, "Voronoi_volume_A3": 15.5, "from_the_nearest_Cu_site_A": 1.11, "Bader_charge_e": -0.6}, "emptiest_Cu_site_before_it_was_emptied": {"height_A": 1.02, "neighbours_A": {"Cu": [2.43, 2.43, 2.44, 2.5, 2.5, 2.53, 2.53, 2.62, 2.62, 2.65, 2.65, 2.68]}, "next_atom_beyond_those_A": 3.46, "Voronoi_volume_A3": 11.6}, "nearest_atom_to_that_site_now_A": 1.4, "Cl_to_that_A": 1.4, "over_the_lowest_form_eV": {"r²SCAN": 0.01}}, {"form": "C", "Cl": {"height_A": 0.85, "neighbours_A": {"Cu": [2.29, 2.3, 2.37, 2.6, 2.6, 2.62, 2.63]}, "next_atom_beyond_those_A": 3.33, "Voronoi_volume_A3": 14.8, "from_the_nearest_Cu_site_A": 1.28, "Bader_charge_e": -0.59}, "emptiest_Cu_site_before_it_was_emptied": {"height_A": 0.6, "neighbours_A": {"Cu": [2.43, 2.43, 2.44, 2.46, 2.47, 2.47, 2.53, 2.53, 2.53, 2.53, 2.74]}, "next_atom_beyond_those_A": 3.39, "Voronoi_volume_A3": 11.6}, "nearest_atom_to_that_site_now_A": 1.3, "Cl_to_that_A": 1.3, "over_the_lowest_form_eV": {"r²SCAN": 0.05}}, {"form": "D", "Cl": {"height_A": 0.08, "neighbours_A": {"Cu": [2.24, 2.25, 2.34, 2.52, 2.67]}, "next_atom_beyond_those_A": 2.91, "Voronoi_volume_A3": 15.1, "from_the_nearest_Cu_site_A": 0.81, "Bader_charge_e": -0.61}, "emptiest_Cu_site_before_it_was_emptied": {"height_A": 0.04, "neighbours_A": {"Cu": [2.43, 2.43, 2.47, 2.47, 2.53, 2.53, 2.53, 2.53, 2.62, 2.62, 2.65, 2.65]}, "next_atom_beyond_those_A": 3.39, "Voronoi_volume_A3": 11.5}, "nearest_atom_to_that_site_now_A": 1.72, "Cl_to_that_A": 1.72, "over_the_lowest_form_eV": {"r²SCAN": 0.3}}, {"form": "E", "Cl": {"height_A": 0.42, "neighbours_A": {"Cu": [2.3, 2.31, 2.34, 2.47, 2.51, 2.72, 2.79]}, "next_atom_beyond_those_A": 2.93, "Voronoi_volume_A3": 14.7, "from_the_nearest_Cu_site_A": 1.29, "Bader_charge_e": -0.6}, "emptiest_Cu_site_before_it_was_emptied": {"height_A": 1.02, "neighbours_A": {"Cu": [2.43, 2.43, 2.44, 2.5, 2.5, 2.53, 2.53, 2.62, 2.62, 2.65, 2.65, 2.68]}, "next_atom_beyond_those_A": 3.46, "Voronoi_volume_A3": 11.6}, "nearest_atom_to_that_site_now_A": 1.35, "Cl_to_that_A": 1.35, "over_the_lowest_form_eV": {"r²SCAN": 0.48}}, {"form": "F", "Cl": {"height_A": 0.44, "neighbours_A": {"Cu": [2.43, 2.43, 2.49, 2.5, 2.53, 2.65, 2.67, 2.69, 2.76, 2.76, 2.8]}, "next_atom_beyond_those_A": 3.51, "Voronoi_volume_A3": 13.0, "from_the_nearest_Cu_site_A": 0.19, "Bader_charge_e": -0.61}, "emptiest_Cu_site_before_it_was_emptied": {"height_A": 2.15, "neighbours_A": {"Cu": [2.44, 2.44, 2.45, 2.49, 2.49, 2.51, 2.51, 2.53, 2.53, 2.53, 2.53]}, "next_atom_beyond_those_A": 3.38, "Voronoi_volume_A3": 11.5}, "nearest_atom_to_that_site_now_A": 2.07, "Cl_to_that_A": 4.57, "over_the_lowest_form_eV": {"r²SCAN": 0.69}}], "lowest_form_over_the_lowest_state_of_Cl_here_eV": {"r²SCAN": 0.23, "PBEsol": 0.38, "RPBE": 0.21}, "main_hops": [{"hop": 1, "between_forms": ["B", "B"], "atoms_that_move_A": [["Cu", 2.77], ["Cl", 1.39]], "Cl_at_the_top": {"height_A": 1.02, "neighbours_A": {"Cu": [2.23, 2.44, 2.45, 2.6, 2.61, 2.68, 2.69]}, "next_atom_beyond_those_A": 2.92, "Voronoi_volume_A3": 14.1, "Bader_charge_e": -0.62}, "top_over_its_two_ends_eV": {"r²SCAN": [0.45, 0.45]}, "top_over_the_lowest_form_eV": {"r²SCAN": 0.47}}, {"hop": 2, "between_forms": ["F", "F"], "atoms_that_move_A": [["Cu", 2.33]], "Cu_at_the_top": {"height_A": 2.02, "neighbours_A": {"Cu": [2.34, 2.37, 2.44, 2.48, 2.51, 2.53, 2.53, 2.55, 2.61]}, "next_atom_beyond_those_A": 3.23, "Voronoi_volume_A3": 13.2, "Bader_charge_e": 0.04}, "top_over_its_two_ends_eV": {"r²SCAN": [0.12, 0.12]}, "top_over_the_lowest_form_eV": {"r²SCAN": 0.81}}, {"hop": 3, "between_forms": ["one that isn't listed", "one that isn't listed"], "atoms_that_move_A": [["Cu", 2.26], ["Cl", 1.26]], "Cl_at_the_top": {"height_A": 0.85, "neighbours_A": {"Cu": [2.39, 2.41, 2.43, 2.52, 2.57, 2.58, 2.76, 2.82, 2.83, 2.92]}, "next_atom_beyond_those_A": 3.05, "Voronoi_volume_A3": 13.5, "Bader_charge_e": -0.6}, "top_over_the_lowest_form_eV": {"r²SCAN": 1.13}}, {"hop": 4, "between_forms": ["one that isn't listed", "one that isn't listed"], "atoms_that_move_A": [["Cu", 2.22]], "Cu_at_the_top": {"height_A": 1.4, "neighbours_A": {"Cu": [2.26, 2.36, 2.39]}, "next_atom_beyond_those_A": 2.68, "Voronoi_volume_A3": 14.0, "Bader_charge_e": 0.1}, "top_over_the_lowest_form_eV": {"r²SCAN": 1.16}}, {"hop": 5, "between_forms": ["D", "E"], "atoms_that_move_A": [["Cu", 2.99], ["Cl", 1.3]], "Cl_at_the_top": {"height_A": 0.21, "neighbours_A": {"Cu": [2.29, 2.3, 2.34, 2.5, 2.63, 2.66, 2.68]}, "next_atom_beyond_those_A": 2.87, "Voronoi_volume_A3": 13.4, "Bader_charge_e": -0.61}, "top_over_its_two_ends_eV": {"r²SCAN": [0.87, 0.69]}, "top_over_the_lowest_form_eV": {"r²SCAN": 1.17}}, {"hop": 6, "between_forms": ["one that isn't listed", "one that isn't listed"], "atoms_that_move_A": [["Cu", 2.58]], "Cu_at_the_top": {"height_A": 0.94, "neighbours_A": {"Cu": [2.29, 2.33, 2.35, 2.46, 2.47, 2.47, 2.47]}, "next_atom_beyond_those_A": 3.2, "Voronoi_volume_A3": 13.7, "Bader_charge_e": 0.04}, "top_over_the_lowest_form_eV": {"r²SCAN": 1.19}}], "lowest_route_along_[1-10]": {"hops_in_a_repeat": 4, "repeat_A": {"[1-10]": 2.53, "[22-1]": 0.0}, "highest_hop": 2, "migration_barrier_eV": {"r²SCAN": 0.81, "PBEsol": 0.79, "RPBE": 0.72}}, "lowest_route_along_[22-1]": {"hops_in_a_repeat": 20, "repeat_A": {"[1-10]": 7.58, "[22-1]": 10.73}, "highest_hop": 6, "migration_barrier_eV": {"r²SCAN": 1.19, "PBEsol": 1.15, "RPBE": 1.04}}}, {"defect": "Cl as an interstitial, or on a site beside an interstitial Cu atom", "searched": {"PET-MAD": {"starts": 172, "forms": 57, "paths": 432}, "r²SCAN": {"forms": 10, "paths": 6, "further_tops_looked_at": 34}}, "forms": [{"form": "A", "Cl": {"height_A": 1.17, "neighbours_A": {"Cu": [2.22, 2.23, 2.23, 2.43, 2.43, 2.64]}, "next_atom_beyond_those_A": 2.98, "Voronoi_volume_A3": 12.8, "from_the_nearest_Cu_site_A": 1.53, "Bader_charge_e": -0.63}, "host_atoms_well_off_their_sites": 8, "over_the_lowest_form_eV": {"r²SCAN": 0.0}}, {"form": "B", "Cl": {"height_A": 0.82, "neighbours_A": {"Cu": [2.23, 2.23, 2.25, 2.29, 2.29, 2.41]}, "next_atom_beyond_those_A": 2.98, "Voronoi_volume_A3": 11.6, "from_the_nearest_Cu_site_A": 1.45, "Bader_charge_e": -0.65}, "host_atoms_well_off_their_sites": 1, "over_the_lowest_form_eV": {"r²SCAN": 0.43}}, {"form": "C", "Cl": {"height_A": 0.74, "neighbours_A": {"Cu": [2.18, 2.26, 2.27, 2.3, 2.31]}, "next_atom_beyond_those_A": 2.71, "Voronoi_volume_A3": 11.5, "from_the_nearest_Cu_site_A": 1.25, "Bader_charge_e": -0.64}, "host_atoms_well_off_their_sites": 1, "over_the_lowest_form_eV": {"r²SCAN": 0.98}}, {"form": "D", "Cl": {"height_A": 0.02, "neighbours_A": {"Cu": [2.5, 2.51, 2.52, 2.53, 2.59, 2.62, 2.69, 2.7, 2.79, 2.82, 2.83, 2.86]}, "next_atom_beyond_those_A": 3.36, "Voronoi_volume_A3": 13.2, "from_the_nearest_Cu_site_A": 0.13, "Bader_charge_e": -0.61}, "Cu_atom_farthest_off_a_site": {"height_A": 0.47, "neighbours_A": {"Cu": [2.18, 2.28, 2.28, 2.39, 2.4, 2.46, 2.53, 2.54, 2.66, 2.67, 2.9]}, "next_atom_beyond_those_A": 3.29, "Voronoi_volume_A3": 10.7, "from_the_nearest_Cu_site_A": 1.14}, "Cl_to_that_A": 5.79, "host_atoms_well_off_their_sites": 2, "over_the_lowest_form_eV": {"r²SCAN": 1.22}}], "main_hops": [{"hop": 1, "between_forms": ["B", "B"], "atoms_that_move_A": [["Cl", 2.53]], "Cl_at_the_top": {"height_A": 1.3, "neighbours_A": {"Cu": [2.15, 2.23, 2.23, 2.25, 2.3]}, "next_atom_beyond_those_A": 3.05, "Voronoi_volume_A3": 12.5, "Bader_charge_e": -0.61}, "top_over_its_two_ends_eV": {"r²SCAN": [0.34, 0.34]}, "top_over_the_lowest_form_eV": {"r²SCAN": 0.77}}, {"hop": 2, "between_forms": ["C", "D"], "atoms_that_move_A": [["Cu", 2.1], ["Cu", 1.96], ["Cu", 1.68], ["Cl", 1.3], ["Cu", 0.95]], "Cl_at_the_top": {"height_A": 0.38, "neighbours_A": {"Cu": [2.3, 2.35, 2.35, 2.44, 2.5, 2.66, 2.68, 2.73, 2.73, 2.76, 2.91]}, "next_atom_beyond_those_A": 3.29, "Voronoi_volume_A3": 12.2, "Bader_charge_e": -0.62}, "top_over_its_two_ends_eV": {"r²SCAN": [0.74, 0.5]}, "top_over_the_lowest_form_eV": {"r²SCAN": 1.72}}], "lowest_route_along_[1-10]": {"hops_in_a_repeat": 1, "repeat_A": {"[1-10]": 2.53, "[22-1]": 0.0}, "highest_hop": 1, "migration_barrier_eV": {"r²SCAN": 0.77, "PBEsol": 0.74, "RPBE": 0.65}}, "lowest_route_along_[22-1]": {"hops_in_a_repeat": 10, "repeat_A": {"[1-10]": 2.53, "[22-1]": 10.73}, "highest_hop": 2, "migration_barrier_eV": {"r²SCAN": 1.72, "PBEsol": 1.64, "RPBE": 1.49}}}], "result": {"in the perfect crystal": {"carried_in_r²SCAN_by": "Cl in place of Cu, with one Cu vacancy", "activation_energy_eV": {"r²SCAN": 1.44, "PBEsol": 1.6, "RPBE": 1.24}}, "along [1-10]": {"carried_in_r²SCAN_by": "Cl in place of Cu, with one Cu vacancy", "activation_energy_eV": {"r²SCAN": 1.04, "PBEsol": 1.17, "RPBE": 0.93}}, "along [22-1]": {"carried_in_r²SCAN_by": "Cl in place of Cu, with one Cu vacancy", "activation_energy_eV": {"r²SCAN": 1.41, "PBEsol": 1.53, "RPBE": 1.26}}, "segregation_energy_eV_negative_if_bound": {"r²SCAN": -0.56, "PBEsol": -0.49, "RPBE": -0.49}, "easiest_top_over_the_lowest_state_in_the_perfect_crystal_eV": {"r²SCAN": 0.48, "PBEsol": 0.68, "RPBE": 0.45}, "easiest_direction_less_the_perfect_crystal_eV": {"r²SCAN": -0.4, "PBEsol": -0.43, "RPBE": -0.31}, "agreement": "The methods agree on the sign. In r²SCAN, PBEsol and RPBE the activation energy is lower along the boundary. They span 0.12 eV, or 28% of the largest.", "with_the_segregation_energy_counted": {"about": "That difference plus the segregation energy is the change in the activation energy of the flux of Cl, while it's dilute and in equilibrium with the perfect crystal. A strongly bound one soon fills its sites, and then gains less.", "easiest_direction_less_the_perfect_crystal_eV": {"r²SCAN": -0.96, "PBEsol": -0.91, "RPBE": -0.8}, "agreement": "The methods agree on the sign. In r²SCAN, PBEsol and RPBE that flux has a lower activation energy along the boundary. They span 0.16 eV, or 17% of the largest."}, "log10_rates": {"about": "The common logarithm of (kT/h) exp(−E/kT), per second, with that activation energy as E. The prefactor is assumed, and entropies and correlation are left out, so it may be off by a few powers of ten.", "at_100_C": {"easiest direction": {"r²SCAN": -1.2, "PBEsol": -2.9, "RPBE": 0.3, "spread": 3.2}, "perfect crystal": {"r²SCAN": -6.6, "PBEsol": -8.7, "RPBE": -3.9, "spread": 4.8}}, "at_400_C": {"easiest direction": {"r²SCAN": 5.4, "PBEsol": 4.4, "RPBE": 6.2, "spread": 1.8}, "perfect crystal": {"r²SCAN": 2.4, "PBEsol": 1.2, "RPBE": 3.9, "spread": 2.7}}}}, "structures": {"of": "Cl in place of Cu, with one Cu vacancy, at the boundary, relaxed in r²SCAN", "cell_A": [[10.1135, 0.0, 0.0], [5.0567, 10.727, 0.0], [0.0, 0.0, 22.9923]], "boundary_at_z_A": 11.5, "symbols": "Cu Cu Cu Cu Cu Cu Cu Cu Cu Cu Cu Cu Cu Cu Cu Cu Cu Cu Cu Cu Cu Cu Cu Cu Cu Cu Cu Cu Cu Cu Cu Cu Cu Cu Cu Cu Cu Cu Cu Cu Cu Cu Cu Cu Cu Cu Cu Cu Cu Cu Cu Cu Cu Cu Cu Cu Cu Cu Cu Cu Cu Cu Cu Cu Cu Cu Cu Cu Cu Cu Cu Cu Cu Cu Cu Cu Cu Cu Cu Cu Cu Cu Cu Cu Cu Cu Cu Cu Cu Cu Cu Cu Cu Cu Cu Cu Cu Cu Cu Cu Cu Cu Cu Cu Cu Cu Cu Cu Cu Cu Cu Cu Cu Cu Cu Cu Cu Cu Cu Cu Cu Cu Cu Cu Cu Cu Cu Cu Cu Cu Cu Cu Cu Cu Cu Cu Cu Cu Cu Cu Cu Cu Cu Cu Cu Cu Cu Cu Cu Cu Cu Cu Cu Cu Cu Cu Cu Cu Cu Cu Cu Cu Cu Cu Cu Cu Cu Cu Cu Cu Cu Cu Cu Cu Cu Cu Cu Cu Cu Cu Cu Cu Cu Cu Cu Cu Cu Cu Cu Cu Cu Cu Cu Cu Cu Cu Cu Cu Cu Cu Cu Cu Cu Cu Cu Cu Cu Cu Cu Cu Cu Cu Cu Cu Cl", "lowest_form_A": [[0.63, 7.99, 0.04], [0.63, 4.64, 0.6], [0.63, 0.58, 1.02], [1.9, 6.6, 1.58], [0.63, 1.24, 21.41], [1.9, 5.94, 21.98], [1.9, 10.0, 22.39], [1.9, 2.62, 22.96], [3.16, 7.99, 0.04], [3.16, 4.64, 0.6], [3.16, 0.58, 1.02], [4.42, 6.6, 1.58], [3.16, 1.24, 21.41], [4.42, 5.94, 21.98], [4.42, 10.0, 22.39], [4.42, 2.62, 22.96], [5.69, 7.99, 0.04], [5.69, 4.64, 0.6], [5.69, 0.58, 1.02], [6.95, 6.6, 1.58], [5.69, 1.24, 21.41], [6.95, 5.94, 21.98], [6.95, 10.0, 22.39], [6.95, 2.62, 22.96], [8.22, 7.99, 0.04], [8.22, 4.64, 0.6], [8.22, 0.58, 1.02], [9.48, 6.6, 1.58], [8.22, 1.24, 21.41], [9.48, 5.94, 21.98], [9.48, 10.0, 22.39], [9.48, 2.62, 22.96], [1.9, 9.21, 2.01], [0.63, 2.74, 2.14], [0.63, 5.03, 3.02], [1.9, 0.84, 3.16], [0.63, 7.47, 3.57], [1.89, 3.26, 4.22], [0.63, 9.76, 4.3], [1.89, 5.73, 5.03], [0.63, 1.41, 5.25], [1.9, 8.04, 5.73], [0.63, 3.94, 6.24], [1.9, 10.36, 6.44], [0.62, 6.32, 7.15], [1.9, 2.1, 7.28], [0.63, 8.62, 7.9], [1.89, 4.51, 8.35], [0.65, 0.33, 8.47], [0.63, 2.61, 9.36], [1.94, 6.87, 9.24], [1.9, 9.48, 9.92], [0.62, 4.72, 10.53], [0.65, 0.7, 10.89], [1.9, 2.71, 11.56], [1.91, 10.21, 12.55], [0.62, 4.09, 13.1], [0.64, 1.5, 13.53], [1.94, 8.0, 13.66], [1.9, 5.68, 14.5], [0.64, 9.88, 14.66], [1.9, 3.27, 15.07], [0.65, 7.46, 15.71], [1.91, 0.98, 15.81], [0.64, 5.0, 16.54], [1.9, 9.32, 16.76], [0.63, 2.68, 17.25], [1.9, 6.77, 17.75], [0.64, 0.37, 17.95], [1.9, 4.4, 18.69], [0.64, 8.62, 18.77], [1.9, 2.11, 19.42], [0.63, 6.2, 19.84], [1.9, 10.4, 19.97], [1.9, 8.11, 20.85], [0.63, 3.85, 20.98], [4.42, 9.21, 2.01], [3.16, 2.74, 2.14], [3.16, 5.03, 3.02], [4.42, 0.84, 3.16], [3.16, 7.47, 3.57], [4.42, 3.26, 4.22], [3.16, 9.76, 4.3], [4.42, 5.73, 5.04], [3.16, 1.41, 5.25], [4.43, 8.04, 5.74], [3.16, 3.95, 6.25], [4.43, 10.35, 6.45], [3.17, 6.32, 7.15], [4.43, 2.1, 7.28], [3.17, 8.63, 7.9], [4.41, 4.53, 8.35], [3.18, 0.32, 8.48], [3.15, 2.61, 9.37], [4.44, 6.88, 9.5], [4.45, 9.48, 9.88], [3.15, 4.77, 10.52], [3.18, 0.7, 10.9], [3.25, 8.22, 11.51], [4.42, 2.72, 11.54], [4.43, 6.1, 12.11], [4.44, 10.17, 12.55], [3.15, 4.13, 13.07], [3.16, 1.52, 13.53], [4.47, 7.98, 13.66], [4.42, 5.69, 14.52], [3.17, 9.88, 14.67], [4.42, 3.26, 15.08], [3.17, 7.46, 15.72], [4.44, 0.97, 15.81], [3.17, 5.0, 16.54], [4.43, 9.31, 16.75], [3.16, 2.69, 17.25], [4.43, 6.77, 17.75], [3.16, 0.38, 17.95], [4.42, 4.4, 18.69], [3.16, 8.62, 18.77], [4.42, 2.1, 19.42], [3.16, 6.2, 19.84], [4.43, 10.4, 19.97], [4.43, 8.11, 20.85], [3.16, 3.85, 20.98], [6.95, 9.21, 2.01], [5.69, 2.75, 2.14], [5.69, 5.03, 3.02], [6.95, 0.84, 3.16], [5.69, 7.47, 3.57], [6.95, 3.26, 4.23], [5.69, 9.76, 4.3], [6.95, 5.73, 5.04], [5.69, 1.41, 5.25], [6.96, 8.04, 5.74], [5.68, 3.95, 6.25], [6.96, 10.36, 6.45], [5.69, 6.33, 7.19], [6.95, 2.09, 7.28], [5.71, 8.62, 7.9], [6.94, 4.52, 8.34], [5.69, 0.31, 8.48], [5.69, 2.6, 9.36], [6.95, 6.88, 9.49], [6.98, 9.48, 9.9], [5.66, 4.77, 10.49], [5.69, 0.7, 10.9], [5.7, 8.13, 11.47], [6.95, 2.72, 11.54], [6.92, 6.09, 12.09], [6.97, 10.15, 12.53], [5.68, 4.12, 13.08], [5.69, 1.52, 13.53], [6.98, 7.98, 13.65], [6.96, 5.69, 14.53], [5.71, 9.89, 14.68], [6.94, 3.26, 15.08], [5.7, 7.46, 15.73], [6.96, 0.96, 15.81], [5.69, 4.99, 16.54], [6.96, 9.32, 16.75], [5.69, 2.68, 17.25], [6.96, 6.77, 17.76], [5.69, 0.37, 17.95], [6.95, 4.4, 18.69], [5.69, 8.62, 18.77], [6.95, 2.1, 19.42], [5.69, 6.2, 19.84], [6.96, 10.4, 19.97], [6.96, 8.11, 20.85], [5.69, 3.85, 20.98], [9.48, 9.21, 2.01], [8.22, 2.75, 2.14], [8.21, 5.03, 3.02], [9.48, 0.84, 3.16], [8.21, 7.47, 3.57], [9.48, 3.26, 4.22], [8.22, 9.76, 4.3], [9.48, 5.73, 5.03], [8.22, 1.41, 5.25], [9.48, 8.05, 5.73], [8.22, 3.95, 6.25], [9.48, 10.36, 6.44], [8.2, 6.32, 7.16], [9.48, 2.1, 7.28], [8.23, 8.62, 7.91], [9.48, 4.52, 8.34], [8.22, 0.32, 8.46], [8.21, 2.6, 9.36], [9.42, 6.86, 9.37], [9.51, 9.44, 9.94], [8.19, 4.77, 10.47], [8.22, 0.69, 10.89], [8.2, 8.12, 11.48], [9.48, 2.71, 11.55], [9.35, 6.06, 12.14], [9.5, 10.14, 12.53], [8.2, 4.11, 13.09], [8.23, 1.54, 13.54], [9.47, 8.0, 13.67], [9.49, 5.68, 14.54], [8.23, 9.9, 14.67], [9.48, 3.26, 15.1], [8.22, 7.46, 15.74], [9.49, 0.96, 15.81], [8.22, 4.99, 16.56], [9.49, 9.32, 16.76], [8.22, 2.68, 17.25], [9.49, 6.77, 17.75], [8.22, 0.37, 17.95], [9.48, 4.4, 18.69], [8.22, 8.62, 18.77], [9.48, 2.1, 19.42], [8.22, 6.2, 19.84], [9.48, 10.4, 19.97], [9.48, 8.11, 20.85], [8.22, 3.85, 20.98], [1.29, 6.95, 11.54]], "top_of_the_easiest_route_A": [[0.63, 7.99, 0.04], [0.63, 4.64, 0.6], [0.63, 0.58, 1.02], [1.9, 6.6, 1.58], [0.63, 1.24, 21.41], [1.9, 5.94, 21.98], [1.9, 10.0, 22.39], [1.9, 2.62, 22.96], [3.16, 7.99, 0.04], [3.16, 4.64, 0.6], [3.16, 0.58, 1.02], [4.42, 6.6, 1.58], [3.16, 1.24, 21.41], [4.42, 5.94, 21.98], [4.42, 10.0, 22.39], [4.42, 2.62, 22.96], [5.69, 7.99, 0.04], [5.69, 4.64, 0.6], [5.69, 0.58, 1.02], [6.95, 6.6, 1.58], [5.69, 1.24, 21.41], [6.95, 5.94, 21.98], [6.95, 10.0, 22.39], [6.95, 2.62, 22.96], [8.22, 7.99, 0.04], [8.22, 4.64, 0.6], [8.22, 0.58, 1.02], [9.48, 6.6, 1.58], [8.22, 1.24, 21.41], [9.48, 5.94, 21.98], [9.48, 10.0, 22.39], [9.48, 2.62, 22.96], [1.9, 9.21, 2.01], [0.63, 2.74, 2.14], [0.64, 5.03, 3.02], [1.9, 0.83, 3.16], [0.63, 7.46, 3.57], [1.9, 3.25, 4.21], [0.64, 9.76, 4.3], [1.9, 5.72, 5.03], [0.64, 1.4, 5.25], [1.9, 8.04, 5.73], [0.64, 3.94, 6.23], [1.9, 10.36, 6.45], [0.64, 6.31, 7.17], [1.91, 2.08, 7.29], [0.64, 8.63, 7.92], [1.92, 4.5, 8.32], [0.64, 0.3, 8.47], [0.65, 2.62, 9.34], [1.89, 6.86, 9.4], [1.9, 9.49, 9.93], [0.65, 4.81, 10.43], [0.64, 8.03, 11.45], [1.96, 2.89, 11.51], [1.9, 6.01, 12.13], [1.91, 10.1, 12.51], [0.65, 4.1, 13.16], [0.65, 1.58, 13.75], [2.01, 7.96, 13.6], [1.93, 5.71, 14.56], [0.64, 9.86, 14.64], [1.93, 3.27, 15.13], [0.65, 7.49, 15.67], [1.92, 0.96, 15.84], [0.64, 5.0, 16.55], [1.9, 9.32, 16.74], [0.64, 2.69, 17.28], [1.9, 6.79, 17.72], [0.64, 0.39, 17.98], [1.9, 4.41, 18.69], [0.63, 8.63, 18.77], [1.9, 2.11, 19.43], [0.63, 6.21, 19.82], [1.89, 10.4, 19.97], [1.89, 8.11, 20.85], [0.63, 3.86, 20.98], [4.42, 9.21, 2.01], [3.16, 2.74, 2.14], [3.16, 5.03, 3.02], [4.42, 0.83, 3.16], [3.16, 7.47, 3.57], [4.43, 3.25, 4.2], [3.16, 9.76, 4.31], [4.43, 5.72, 5.02], [3.16, 1.41, 5.25], [4.43, 8.04, 5.73], [3.17, 3.93, 6.23], [4.42, 10.35, 6.46], [3.16, 6.31, 7.15], [4.44, 2.09, 7.28], [3.15, 8.62, 7.88], [4.44, 4.5, 8.3], [3.17, 0.32, 8.49], [3.19, 2.61, 9.37], [4.42, 6.82, 9.34], [4.4, 9.42, 9.85], [3.2, 4.83, 10.46], [3.19, 0.7, 10.94], [3.14, 7.93, 11.31], [4.44, 2.75, 11.55], [4.43, 6.09, 12.17], [4.38, 9.6, 12.56], [3.2, 4.12, 13.15], [3.19, 1.51, 13.54], [4.46, 5.78, 14.55], [3.18, 9.88, 14.66], [4.45, 3.27, 15.11], [3.2, 7.51, 15.71], [4.44, 0.95, 15.8], [3.18, 5.0, 16.55], [4.43, 9.34, 16.78], [3.18, 2.69, 17.27], [4.41, 6.77, 17.78], [3.17, 0.38, 17.97], [4.43, 4.4, 18.7], [3.16, 8.63, 18.78], [4.43, 2.11, 19.43], [3.15, 6.2, 19.84], [4.42, 10.4, 19.97], [4.42, 8.11, 20.85], [3.16, 3.85, 20.99], [6.95, 9.21, 2.01], [5.69, 2.74, 2.14], [5.69, 5.03, 3.02], [6.96, 0.83, 3.16], [5.69, 7.47, 3.57], [6.96, 3.25, 4.21], [5.69, 9.76, 4.31], [6.96, 5.72, 5.02], [5.7, 1.41, 5.25], [6.96, 8.04, 5.73], [5.7, 3.94, 6.22], [6.97, 10.35, 6.46], [5.7, 6.31, 7.14], [6.96, 2.09, 7.28], [5.7, 8.6, 7.9], [6.96, 4.5, 8.3], [5.7, 0.33, 8.48], [5.7, 2.63, 9.37], [7.0, 6.82, 9.35], [7.01, 9.42, 9.85], [5.7, 4.82, 10.48], [5.71, 0.73, 10.92], [5.71, 7.89, 11.15], [6.96, 2.75, 11.55], [6.99, 6.05, 12.15], [6.99, 9.74, 12.52], [5.7, 4.14, 13.12], [5.7, 1.51, 13.52], [5.82, 7.75, 13.51], [6.96, 5.75, 14.55], [5.69, 9.89, 14.68], [6.95, 3.27, 15.12], [5.7, 7.49, 15.84], [6.95, 0.96, 15.81], [5.7, 5.0, 16.57], [6.96, 9.34, 16.77], [5.7, 2.68, 17.26], [6.98, 6.77, 17.77], [5.69, 0.37, 17.96], [6.96, 4.4, 18.7], [5.69, 8.62, 18.77], [6.95, 2.11, 19.43], [5.69, 6.2, 19.84], [6.95, 10.4, 19.97], [6.96, 8.11, 20.85], [5.69, 3.85, 20.99], [9.48, 9.21, 2.01], [8.22, 2.74, 2.14], [8.22, 5.03, 3.02], [9.48, 0.83, 3.16], [8.22, 7.47, 3.57], [9.49, 3.25, 4.21], [8.22, 9.76, 4.31], [9.49, 5.72, 5.03], [8.22, 1.41, 5.25], [9.49, 8.04, 5.73], [8.23, 3.93, 6.23], [9.49, 10.36, 6.45], [8.24, 6.31, 7.15], [9.49, 2.08, 7.29], [8.25, 8.62, 7.88], [9.49, 4.5, 8.32], [8.22, 0.32, 8.49], [8.22, 2.6, 9.37], [9.51, 6.87, 9.43], [9.5, 9.49, 9.93], [8.22, 4.82, 10.44], [8.23, 0.69, 10.95], [8.25, 7.97, 11.38], [9.45, 2.9, 11.51], [9.51, 6.01, 12.12], [9.49, 10.1, 12.51], [8.22, 4.11, 13.16], [8.21, 1.51, 13.56], [9.44, 7.96, 13.6], [9.48, 5.71, 14.55], [8.2, 9.86, 14.64], [9.48, 3.27, 15.14], [8.2, 7.51, 15.69], [9.47, 0.96, 15.85], [8.22, 5.0, 16.55], [9.48, 9.32, 16.74], [8.22, 2.69, 17.27], [9.49, 6.79, 17.72], [8.21, 0.38, 17.97], [9.49, 4.41, 18.69], [8.23, 8.63, 18.78], [9.48, 2.12, 19.43], [8.23, 6.2, 19.84], [9.48, 10.4, 19.97], [9.48, 8.11, 20.85], [8.22, 3.85, 20.99], [0.62, 0.83, 11.41]]}, "notes_on_the_results": {"doubts": ["For Cl as an interstitial, or on a site beside an interstitial Cu atom, at the boundary: its highest hop along [22-1] moves 5 atoms at once, by 8.0 Å in all, in a cell only 10.1 Å wide, so its barrier may depend on that width."]}, "run_times": ["search for forms and paths on the learned potential PET-MAD, 22 runs (107 to 217 atoms): 2 to 2,142 s each on 8 vCPUs (AMD EPYC, Intel Xeon).", "search for forms and paths on the learned potential PET-MAD, 2 runs (215 to 217 atoms): 3,997 to 10,461 s each on 16 vCPUs (AMD EPYC, Intel Xeon).", "force constants on the learned potential PET-MAD, from which DFT's optimiser starts, 23 runs (215 to 217 atoms): 69 to 490 s each on 8 vCPUs (AMD EPYC, Intel Xeon).", "r²SCAN relaxations of forms, paths and saddles in the DFT code, 31 runs (215 to 217 atoms): 10 to 144 s each on one H100.", "r²SCAN single point, with a search for lower electronic states, in the DFT code, 24 runs (107 to 217 atoms): 32 to 70 s each on one H100.", "PBEsol stresses of the perfect crystal, for its lattice, in the DFT code (1 atoms): 4 s on 16 vCPUs (AMD EPYC).", "PBEsol single point, with a search for lower electronic states, in the DFT code, 10 runs (215 to 217 atoms): 34 to 45 s each on one H100.", "RPBE stresses of the perfect crystal, for its lattice, in the DFT code (1 atoms): 5 s on 16 vCPUs (AMD EPYC).", "RPBE single point, with a search for lower electronic states, in the DFT code, 10 runs (215 to 217 atoms): 36 to 46 s each on one H100.", "r²SCAN relaxations of forms, paths and saddles in the DFT code (217 atoms): 1,955 s on 16 vCPUs (AMD EPYC 9755).", "r²SCAN single point, with a search for lower electronic states, in the DFT code (216 atoms): 57 s on one H200.", "PBEsol single point, with a search for lower electronic states, in the DFT code (216 atoms): 668 s on 32 vCPUs (Intel Xeon).", "RPBE single point, with a search for lower electronic states, in the DFT code (216 atoms): 543 s on 32 vCPUs (AMD EPYC).", "r²SCAN relaxations of forms, paths and saddles in the DFT code, 5 runs (107 to 108 atoms): 131 to 845 s each on 8 vCPUs (AMD EPYC, Intel Xeon).", "PBEsol single point, with a search for lower electronic states, in the DFT code, 4 runs (107 to 108 atoms): 364 to 733 s each on 8 vCPUs (AMD EPYC, Intel Xeon).", "RPBE single point, with a search for lower electronic states, in the DFT code, 4 runs (107 to 108 atoms): 389 to 1,819 s each on 8 vCPUs (AMD EPYC, AMD EPYC 9755, Intel Xeon).", "r²SCAN single point, with a search for lower electronic states, in the DFT code (108 atoms): 371 s on 16 vCPUs (AMD EPYC)."]}